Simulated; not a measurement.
{"subject": "Diffusion of Zn along the Σ5 (310)[001] symmetric tilt boundary of Cu (fcc)", "series": ["Solutes and the host's own atoms diffusing along the Σ5 (310)[001] symmetric tilt boundary of Cu (fcc), in which the moving element changes", "Diffusion of Zn along grain boundaries of Cu (fcc), in which the boundary changes", "Diffusion of Zn along the Σ5 (310)[001] symmetric tilt boundary of metals, in which the host changes"], "method": "Plane-wave PAW r²SCAN, at a cutoff of 450 eV, with no spin–orbit coupling, zero-point energy, tunnelling or entropy. The periodic cell has 160 sites and one defect, 9.1 Å from its images. Its size is fixed, as are the atoms at its second boundary, 11.6 Å away. The perfect crystal's cell has 108 sites, and meshes that are about as dense. A learned potential proposed the defect's forms and the hops between them, some of several atoms at once, within about 4.5 Å of the boundary. An optimiser of ours then relaxed on r²SCAN's forces the forms that might be lowest, and the forms and saddles of the lowest routes, aiming at 0.03 eV/Å, on 4 k-points and with a Gaussian smearing of 0.25 eV. Those runs had no spin. It passed by those of the host's hops that the potential, corrected by the case's DFT results, put about 0.3 eV or more under their route's top. Each relaxed hop was traced from end to end, in steps that move no atom by more than about 1 Å, so a short one may have no points but its ends and its top. No frequencies were calculated. Each energy is a single point on 32 k-points, with a search for lower electronic states, extrapolated from a smearing of 0.15 eV. There the program solves a few k-points and interpolates to the rest, and the search's trials take a coarser mesh. The other methods are such single points on r²SCAN's deciding structures, on 32 k-points, scaled to their own volume of Cu: PBEsol (360 eV, lengths × 0.9964) and RPBE (360 eV, lengths × 1.0269). Lengths, charges and moments are r²SCAN's. A route is a chain of hops that carries Zn on without end, at least partly along the named direction, and its migration barrier is its highest point over that defect's lowest form. A guest and its vacancy or extra atom travel together, within about half the cell's width, so routes on which they part are left out. Each activation energy counts from the lowest state in its own cell, so where the boundary binds the mover it can have a higher one than the crystal and still carry more. An activation energy adds the cost of forming that defect from the lowest state of Zn in the same cell, with the host's atoms taken from or given to the perfect crystal.", "known_errors": "In random cases without a gap, a second search, twice as hard and on another potential, changed the easiest direction's value by 0.03 eV on average (2% of the mean value), and by over 0.1 eV in 4 of 32, and the other direction's by 0.02 eV on average (1% of the mean value), and by over 0.1 eV in 3 of 32. In tests, mostly of metals' grain boundaries, a new search in a cell of about twice the area changed the easiest direction's value by 0.15 eV on average (8% of the mean value), and by over 0.1 eV in 7 of 12, and the other direction's by 0.13 eV on average (6% of the mean value), and by over 0.1 eV in 3 of 11. One ordered boundary or interface at 0 K isn't a real one, which is more disordered and has many routes.", "lab_check": "This sort missed its lab check, of activation energies in metals. Differences between guests in one metal were off by 0.41 eV, or 148% of their measured size. Differences between metals' self-diffusion were off by 0.50 eV, or 54% of their measured size. Most guests' measurements are of the triple product, which includes segregation, and were compared with the route's top over the guest in the perfect crystal. The median of three of our higher-energy boundaries stood for a polycrystal. Each was taken in its easiest direction, though a real polycrystal needs the harder ones too.", "clean_boundary": {"method": "r²SCAN", "crystal": "fcc", "sigma": 5, "disorientation_deg": 36.87, "energy_J_m2": 0.972, "excess_volume_A": 0.33, "work_of_separation_J_m2": 2.82, "roomiest_hole_radius_A": 2.03, "roomiest_hole_radius_in_the_bulk_A": 1.79, "repeat_in_coincidence_cells": 1, "found_by": "A search of 1,189 trials on interatomic potentials, ranked by the learned PET-MAD, varied the grains' slide, the boundary's number of atoms and its repeat, at the crystal's composition. r²SCAN relaxed the lowest candidates, and this is the lowest of those that ended soundly, or the simplest that ties with it."}, "doubts": ["Some of these results are doubtful; see the notes after them."], "in_the_perfect_crystal": [{"defect": "Zn on a site", "searched": {"PET-MAD": {"starts": 5, "forms": 1}, "r²SCAN": {"forms": 1}}, "forms": [{"form": "A", "Zn": {"neighbours_A": {"Cu": [2.54, 2.54, 2.54, 2.54, 2.54, 2.54, 2.54, 2.54, 2.54, 2.55, 2.55, 2.55]}, "next_atom_beyond_those_A": 3.58, "Voronoi_volume_A3": 11.6, "from_the_nearest_Cu_site_A": 0.0, "Bader_charge_e": 0.24}, "over_the_lowest_form_eV": {"r²SCAN": 0.0}}], "lowest_form_over_the_lowest_state_of_Zn_here_eV": {"r²SCAN": 0.0, "PBEsol": 0.0, "RPBE": 0.0}}, {"defect": "Zn in place of Cu, with one Cu vacancy", "searched": {"PET-MAD": {"starts": 20, "forms": 8, "paths": 21}, "r²SCAN": {"forms": 8, "paths": 2, "further_tops_looked_at": 9}}, "forms": [{"form": "A", "Zn": {"neighbours_A": {"Cu": [2.5, 2.51, 2.51, 2.51, 2.53, 2.53, 2.56, 2.56, 2.57, 2.57, 2.6]}, "next_atom_beyond_those_A": 3.5, "Voronoi_volume_A3": 12.6, "from_the_nearest_Cu_site_A": 0.07, "Bader_charge_e": 0.24}, "emptiest_Cu_site_before_it_was_emptied": {"neighbours_A": {"Cu": [2.53, 2.53, 2.53, 2.53, 2.53, 2.53, 2.53, 2.53, 2.53, 2.53, 2.53, 2.53]}, "next_atom_beyond_those_A": 3.58, "Voronoi_volume_A3": 11.4}, "nearest_atom_to_that_site_now_A": 2.46, "Zn_to_that_A": 2.46, "over_the_lowest_form_eV": {"r²SCAN": 0.0}}, {"form": "B", "Zn": {"neighbours_A": {"Cu": [2.54, 2.54, 2.54, 2.54, 2.54, 2.54, 2.55, 2.55, 2.55, 2.55, 2.55, 2.55]}, "next_atom_beyond_those_A": 3.58, "Voronoi_volume_A3": 11.7, "from_the_nearest_Cu_site_A": 0.0, "Bader_charge_e": 0.25}, "emptiest_Cu_site_before_it_was_emptied": {"neighbours_A": {"Cu": [2.53, 2.53, 2.53, 2.53, 2.53, 2.53, 2.53, 2.53, 2.53, 2.53, 2.53, 2.53]}, "next_atom_beyond_those_A": 3.58, "Voronoi_volume_A3": 11.4}, "nearest_atom_to_that_site_now_A": 2.49, "Zn_to_that_A": 7.58, "over_the_lowest_form_eV": {"r²SCAN": 0.06}}, {"form": "C", "Zn": {"neighbours_A": {"Cu": [2.53, 2.54, 2.54, 2.54, 2.54, 2.54, 2.55, 2.55, 2.55, 2.55, 2.55, 2.55]}, "next_atom_beyond_those_A": 3.57, "Voronoi_volume_A3": 11.7, "from_the_nearest_Cu_site_A": 0.01, "Bader_charge_e": 0.24}, "emptiest_Cu_site_before_it_was_emptied": {"neighbours_A": {"Cu": [2.53, 2.53, 2.53, 2.53, 2.53, 2.53, 2.53, 2.53, 2.53, 2.53, 2.53, 2.53]}, "next_atom_beyond_those_A": 3.58, "Voronoi_volume_A3": 11.4}, "nearest_atom_to_that_site_now_A": 2.49, "Zn_to_that_A": 4.37, "over_the_lowest_form_eV": {"r²SCAN": 0.07}}], "lowest_form_over_the_lowest_state_of_Zn_here_eV": {"r²SCAN": 1.09, "PBEsol": 1.18, "RPBE": 0.94}, "main_hops": [{"hop": 1, "between_forms": ["A", "A"], "atoms_that_move_A": [["Zn", 2.39]], "Zn_at_the_top": {"neighbours_A": {"Cu": [2.34, 2.35, 2.35, 2.35, 2.73, 2.73, 2.74, 2.74]}, "next_atom_beyond_those_A": 3.32, "Voronoi_volume_A3": 14.5, "Bader_charge_e": 0.32}, "top_over_its_two_ends_eV": {"r²SCAN": [0.59, 0.59]}, "top_over_the_lowest_form_eV": {"r²SCAN": 0.59}}, {"hop": 2, "between_forms": ["A", "C"], "atoms_that_move_A": [["Cu", 2.46]], "Cu_at_the_top": {"neighbours_A": {"Cu": [2.33, 2.34, 2.34, 2.34, 2.72, 2.72, 2.72, 2.72]}, "next_atom_beyond_those_A": 3.27, "Voronoi_volume_A3": 14.4, "Bader_charge_e": 0.08}, "top_over_its_two_ends_eV": {"r²SCAN": [0.81, 0.74]}, "top_over_the_lowest_form_eV": {"r²SCAN": 0.81}}], "lowest_route_in_any_direction": {"hops_in_a_repeat": 7, "repeat_A": 2.53, "highest_hop": 2, "migration_barrier_eV": {"r²SCAN": 0.81, "PBEsol": 0.82, "RPBE": 0.7}}}, {"defect": "Zn as an interstitial, or on a site beside an interstitial Cu atom", "not_calculated": "The learned potential put this defect's forms, and any routes that it found, over 1 eV above another's."}], "at_the_boundary": [{"defect": "Zn on a site", "searched": {"PET-MAD": {"starts": 25, "forms": 9}, "r²SCAN": {"forms": 4}}, "forms": [{"form": "A", "Zn": {"height_A": 0.0, "neighbours_A": {"Cu": [2.59, 2.59, 2.65, 2.66, 2.66, 2.66, 2.84, 2.85, 2.85, 2.85, 2.85, 2.85, 2.9, 2.9]}, "next_atom_beyond_those_A": 3.58, "Voronoi_volume_A3": 14.4, "from_the_nearest_Cu_site_A": 0.02, "Bader_charge_e": 0.35}, "over_the_lowest_form_eV": {"r²SCAN": 0.0}}, {"form": "B", "Zn": {"height_A": 1.13, "neighbours_A": {"Cu": [2.31, 2.44, 2.46, 2.47, 2.48, 2.54, 2.55, 2.55, 2.67, 2.67]}, "next_atom_beyond_those_A": 3.46, "Voronoi_volume_A3": 12.3, "from_the_nearest_Cu_site_A": 0.02, "Bader_charge_e": 0.18}, "over_the_lowest_form_eV": {"r²SCAN": 0.09}}, {"form": "C", "Zn": {"height_A": 0.0, "neighbours_A": {"Cu": [2.42, 2.43, 2.45, 2.45, 2.45, 2.45, 2.56, 2.56, 2.58, 2.58]}, "next_atom_beyond_those_A": 3.48, "Voronoi_volume_A3": 11.8, "from_the_nearest_Cu_site_A": 0.05, "Bader_charge_e": 0.14}, "over_the_lowest_form_eV": {"r²SCAN": 0.09}}], "lowest_form_over_the_lowest_state_of_Zn_here_eV": {"r²SCAN": 0.0, "PBEsol": 0.0, "RPBE": 0.0}}, {"defect": "Zn in place of Cu, with one Cu vacancy", "searched": {"PET-MAD": {"starts": 202, "forms": 175, "paths": 333}, "r²SCAN": {"forms": 22, "paths": 18, "further_tops_looked_at": 12}}, "forms": [{"form": "A", "Zn": {"height_A": 0.65, "neighbours_A": {"Cu": [2.5, 2.57, 2.58, 2.58, 2.62, 2.63, 2.69, 2.69, 2.81]}, "next_atom_beyond_those_A": 3.27, "Voronoi_volume_A3": 15.4, "from_the_nearest_Cu_site_A": 0.5, "Bader_charge_e": 0.27}, "emptiest_Cu_site_before_it_was_emptied": {"height_A": 1.15, "neighbours_A": {"Cu": [2.29, 2.42, 2.44, 2.44, 2.44, 2.51, 2.52, 2.52, 2.65, 2.65]}, "next_atom_beyond_those_A": 3.43, "Voronoi_volume_A3": 11.9}, "nearest_atom_to_that_site_now_A": 1.8, "Zn_to_that_A": 1.8, "over_the_lowest_form_eV": {"r²SCAN": 0.0}}, {"form": "B", "Zn": {"height_A": 0.03, "neighbours_A": {"Cu": [2.56, 2.59, 2.59, 2.64, 2.65, 2.76, 2.79, 2.79, 2.82, 2.83, 2.84, 2.84, 2.85]}, "next_atom_beyond_those_A": 3.53, "Voronoi_volume_A3": 14.5, "from_the_nearest_Cu_site_A": 0.04, "Bader_charge_e": 0.31}, "emptiest_Cu_site_before_it_was_emptied": {"height_A": 1.15, "neighbours_A": {"Cu": [2.29, 2.42, 2.44, 2.44, 2.44, 2.51, 2.52, 2.52, 2.65, 2.65]}, "next_atom_beyond_those_A": 3.43, "Voronoi_volume_A3": 11.9}, "nearest_atom_to_that_site_now_A": 1.96, "Zn_to_that_A": 2.66, "over_the_lowest_form_eV": {"r²SCAN": 0.05}}, {"form": "C", "Zn": {"height_A": 0.01, "neighbours_A": {"Cu": [2.55, 2.6, 2.63, 2.63, 2.66, 2.66, 2.82, 2.83, 2.84, 2.85, 2.86, 2.87, 2.89, 2.9]}, "next_atom_beyond_those_A": 3.5, "Voronoi_volume_A3": 14.3, "from_the_nearest_Cu_site_A": 0.04, "Bader_charge_e": 0.35}, "emptiest_Cu_site_before_it_was_emptied": {"height_A": 1.15, "neighbours_A": {"Cu": [2.29, 2.42, 2.44, 2.44, 2.44, 2.51, 2.52, 2.52, 2.65, 2.65]}, "next_atom_beyond_those_A": 3.43, "Voronoi_volume_A3": 11.9}, "nearest_atom_to_that_site_now_A": 1.94, "Zn_to_that_A": 4.63, "over_the_lowest_form_eV": {"r²SCAN": 0.08}}, {"form": "D", "Zn": {"height_A": 1.95, "neighbours_A": {"Cu": [2.4, 2.45, 2.45, 2.59, 2.6, 2.6, 2.67, 2.68, 2.74, 2.76, 2.77]}, "next_atom_beyond_those_A": 3.41, "Voronoi_volume_A3": 13.4, "from_the_nearest_Cu_site_A": 0.24, "Bader_charge_e": 0.24}, "emptiest_Cu_site_before_it_was_emptied": {"height_A": 1.15, "neighbours_A": {"Cu": [2.29, 2.42, 2.44, 2.44, 2.44, 2.51, 2.52, 2.52, 2.65, 2.65]}, "next_atom_beyond_those_A": 3.43, "Voronoi_volume_A3": 11.9}, "nearest_atom_to_that_site_now_A": 1.94, "Zn_to_that_A": 2.19, "over_the_lowest_form_eV": {"r²SCAN": 0.11}}, {"form": "E", "Zn": {"height_A": 1.46, "neighbours_A": {"Cu": [2.41, 2.44, 2.5, 2.52, 2.53, 2.56, 2.63, 2.64, 2.66, 2.9, 2.99]}, "next_atom_beyond_those_A": 3.26, "Voronoi_volume_A3": 13.5, "from_the_nearest_Cu_site_A": 0.15, "Bader_charge_e": 0.28}, "emptiest_Cu_site_before_it_was_emptied": {"height_A": 1.15, "neighbours_A": {"Cu": [2.29, 2.42, 2.44, 2.44, 2.44, 2.51, 2.52, 2.52, 2.65, 2.65]}, "next_atom_beyond_those_A": 3.43, "Voronoi_volume_A3": 11.9}, "nearest_atom_to_that_site_now_A": 1.93, "Zn_to_that_A": 2.39, "over_the_lowest_form_eV": {"r²SCAN": 0.11}}, {"form": "F", "Zn": {"height_A": 1.49, "neighbours_A": {"Cu": [2.42, 2.42, 2.52, 2.54, 2.54, 2.57, 2.58, 2.59, 2.59, 2.6, 2.85, 3.01]}, "next_atom_beyond_those_A": 3.53, "Voronoi_volume_A3": 12.5, "from_the_nearest_Cu_site_A": 0.08, "Bader_charge_e": 0.26}, "emptiest_Cu_site_before_it_was_emptied": {"height_A": 1.15, "neighbours_A": {"Cu": [2.29, 2.42, 2.44, 2.44, 2.44, 2.51, 2.52, 2.52, 2.65, 2.65]}, "next_atom_beyond_those_A": 3.43, "Voronoi_volume_A3": 11.9}, "nearest_atom_to_that_site_now_A": 1.92, "Zn_to_that_A": 3.6, "over_the_lowest_form_eV": {"r²SCAN": 0.18}}, {"form": "G", "Zn": {"height_A": 1.12, "neighbours_A": {"Cu": [2.3, 2.43, 2.45, 2.45, 2.47, 2.54, 2.55, 2.55, 2.66, 2.66]}, "next_atom_beyond_those_A": 3.43, "Voronoi_volume_A3": 12.2, "from_the_nearest_Cu_site_A": 0.03, "Bader_charge_e": 0.18}, "emptiest_Cu_site_before_it_was_emptied": {"height_A": 0.0, "neighbours_A": {"Cu": [2.41, 2.41, 2.43, 2.43, 2.43, 2.43, 2.51, 2.51, 2.56, 2.56]}, "next_atom_beyond_those_A": 3.46, "Voronoi_volume_A3": 11.4}, "nearest_atom_to_that_site_now_A": 2.28, "Zn_to_that_A": 3.61, "over_the_lowest_form_eV": {"r²SCAN": 0.31}}, {"form": "H", "Zn": {"height_A": 0.0, "neighbours_A": {"Cu": [2.4, 2.41, 2.44, 2.44, 2.44, 2.44, 2.56, 2.56, 2.57, 2.6]}, "next_atom_beyond_those_A": 3.46, "Voronoi_volume_A3": 11.6, "from_the_nearest_Cu_site_A": 0.07, "Bader_charge_e": 0.12}, "emptiest_Cu_site_before_it_was_emptied": {"height_A": 0.0, "neighbours_A": {"Cu": [2.41, 2.41, 2.43, 2.43, 2.43, 2.43, 2.51, 2.51, 2.56, 2.56]}, "next_atom_beyond_those_A": 3.46, "Voronoi_volume_A3": 11.4}, "nearest_atom_to_that_site_now_A": 2.28, "Zn_to_that_A": 3.61, "over_the_lowest_form_eV": {"r²SCAN": 0.33}}, {"form": "I", "Zn": {"height_A": 1.15, "neighbours_A": {"Cu": [2.3, 2.42, 2.43, 2.46, 2.48, 2.5, 2.55, 2.63, 2.85]}, "next_atom_beyond_those_A": 3.43, "Voronoi_volume_A3": 13.4, "from_the_nearest_Cu_site_A": 0.11, "Bader_charge_e": 0.19}, "emptiest_Cu_site_before_it_was_emptied": {"height_A": 1.56, "neighbours_A": {"Cu": [2.43, 2.43, 2.52, 2.52, 2.53, 2.53, 2.53, 2.55, 2.55, 2.56, 2.82, 3.13]}, "next_atom_beyond_those_A": 3.55, "Voronoi_volume_A3": 12.2}, "nearest_atom_to_that_site_now_A": 2.2, "Zn_to_that_A": 2.42, "over_the_lowest_form_eV": {"r²SCAN": 0.41}}, {"form": "J", "Zn": {"height_A": 1.51, "neighbours_A": {"Cu": [2.42, 2.43, 2.55, 2.55, 2.55, 2.56, 2.56, 2.56, 2.57, 2.58, 2.87, 3.15]}, "next_atom_beyond_those_A": 3.56, "Voronoi_volume_A3": 12.6, "from_the_nearest_Cu_site_A": 0.06, "Bader_charge_e": 0.27}, "emptiest_Cu_site_before_it_was_emptied": {"height_A": 2.71, "neighbours_A": {"Cu": [2.44, 2.44, 2.5, 2.51, 2.51, 2.52, 2.52, 2.54, 2.56, 2.56, 2.56, 2.89]}, "next_atom_beyond_those_A": 3.55, "Voronoi_volume_A3": 11.6}, "nearest_atom_to_that_site_now_A": 2.07, "Zn_to_that_A": 4.78, "over_the_lowest_form_eV": {"r²SCAN": 0.49}}, {"form": "K", "Zn": {"height_A": 0.02, "neighbours_A": {"Cu": [2.41, 2.44, 2.44, 2.46, 2.46, 2.46, 2.53, 2.55, 2.56, 2.59]}, "next_atom_beyond_those_A": 3.46, "Voronoi_volume_A3": 11.7, "from_the_nearest_Cu_site_A": 0.06, "Bader_charge_e": 0.14}, "emptiest_Cu_site_before_it_was_emptied": {"height_A": 2.1, "neighbours_A": {"Cu": [2.41, 2.42, 2.51, 2.51, 2.53, 2.53, 2.55, 2.55, 2.55, 2.55, 2.83, 2.83]}, "next_atom_beyond_those_A": 3.56, "Voronoi_volume_A3": 11.8}, "nearest_atom_to_that_site_now_A": 2.07, "Zn_to_that_A": 4.32, "over_the_lowest_form_eV": {"r²SCAN": 0.52}}], "lowest_form_over_the_lowest_state_of_Zn_here_eV": {"r²SCAN": 0.62, "PBEsol": 0.65, "RPBE": 0.51}, "main_hops": [{"hop": 1, "between_forms": ["E", "I"], "atoms_that_move_A": [["Zn", 2.3]], "Zn_at_the_top": {"height_A": 1.12, "neighbours_A": {"Cu": [2.33, 2.35, 2.42, 2.43, 2.59, 2.7, 2.71, 2.88, 2.89]}, "next_atom_beyond_those_A": 3.24, "Voronoi_volume_A3": 14.4, "Bader_charge_e": 0.24}, "top_over_its_two_ends_eV": {"r²SCAN": [0.34, 0.04]}, "top_over_the_lowest_form_eV": {"r²SCAN": 0.46}}, {"hop": 2, "between_forms": ["one that isn't listed", "I"], "atoms_that_move_A": [["Cu", 2.16]], "Cu_at_the_top": {"height_A": 0.57, "neighbours_A": {"Cu": [2.38, 2.41, 2.55, 2.56, 2.63, 2.68, 2.84], "Zn": [2.41]}, "next_atom_beyond_those_A": 3.06, "Voronoi_volume_A3": 14.7, "Bader_charge_e": 0.04}, "top_over_the_lowest_form_eV": {"r²SCAN": 0.64}}, {"hop": 3, "between_forms": ["F", "J"], "atoms_that_move_A": [["Cu", 1.98]], "Cu_at_the_top": {"height_A": 1.78, "neighbours_A": {"Cu": [2.31, 2.41, 2.41, 2.46, 2.51, 2.7, 2.78, 2.78]}, "next_atom_beyond_those_A": 3.13, "Voronoi_volume_A3": 14.3, "Bader_charge_e": 0.04}, "top_over_its_two_ends_eV": {"r²SCAN": [0.48, 0.17]}, "top_over_the_lowest_form_eV": {"r²SCAN": 0.65}}, {"hop": 4, "between_forms": ["G", "D"], "atoms_that_move_A": [["Cu", 2.31], ["Zn", 2.22]], "Zn_at_the_top": {"height_A": 1.14, "neighbours_A": {"Cu": [2.31, 2.42, 2.42, 2.47, 2.48, 2.57, 2.57, 2.62, 2.71, 2.72]}, "next_atom_beyond_those_A": 3.38, "Voronoi_volume_A3": 12.4, "Bader_charge_e": 0.17}, "top_over_its_two_ends_eV": {"r²SCAN": [0.38, 0.58]}, "top_over_the_lowest_form_eV": {"r²SCAN": 0.69}}, {"hop": 5, "between_forms": ["one that isn't listed", "one that isn't listed"], "atoms_that_move_A": [["Cu", 1.95]], "Cu_at_the_top": {"height_A": 0.92, "neighbours_A": {"Cu": [2.37, 2.37, 2.44, 2.44, 2.47]}, "next_atom_beyond_those_A": 2.81, "Voronoi_volume_A3": 14.4, "Bader_charge_e": 0.03}, "top_over_the_lowest_form_eV": {"r²SCAN": 0.74}}, {"hop": 6, "between_forms": ["H", "K"], "atoms_that_move_A": [["Cu", 1.99]], "Cu_at_the_top": {"height_A": 0.96, "neighbours_A": {"Cu": [2.38, 2.38, 2.44, 2.45, 2.46]}, "next_atom_beyond_those_A": 2.91, "Voronoi_volume_A3": 14.5, "Bader_charge_e": 0.05}, "top_over_its_two_ends_eV": {"r²SCAN": [0.42, 0.23]}, "top_over_the_lowest_form_eV": {"r²SCAN": 0.75}}, {"hop": 7, "between_forms": ["A", "G"], "atoms_that_move_A": [["Cu", 2.32], ["Cu", 2.3]], "Cu_at_the_top": {"height_A": 1.19, "neighbours_A": {"Zn": [2.3], "Cu": [2.38, 2.38, 2.45, 2.46, 2.54, 2.54, 2.65, 2.73, 2.74]}, "next_atom_beyond_those_A": 3.32, "Voronoi_volume_A3": 12.2, "Bader_charge_e": -0.1}, "top_over_its_two_ends_eV": {"r²SCAN": [0.75, 0.44]}, "top_over_the_lowest_form_eV": {"r²SCAN": 0.75}}], "lowest_route_along_[001]": {"hops_in_a_repeat": 8, "repeat_A": {"[001]": 3.58, "[1-30]": 0.0}, "highest_hop": 3, "migration_barrier_eV": {"r²SCAN": 0.65, "PBEsol": 0.68, "RPBE": 0.58}}, "lowest_route_along_[1-30]": {"hops_in_a_repeat": 16, "repeat_A": {"[001]": 0.0, "[1-30]": 5.65}, "highest_hop": 6, "migration_barrier_eV": {"r²SCAN": 0.75, "PBEsol": 0.78, "RPBE": 0.68}}}, {"defect": "Zn as an interstitial, or on a site beside an interstitial Cu atom", "searched": {"PET-MAD": {"starts": 143, "forms": 46, "paths": 413}, "r²SCAN": {"forms": 10, "paths": 8, "further_tops_looked_at": 3}}, "forms": [{"form": "A", "Zn": {"height_A": 0.0, "neighbours_A": {"Cu": [2.61, 2.61, 2.65, 2.65, 2.65, 2.65, 2.86, 2.87, 2.87, 2.88, 2.91, 2.91, 2.91, 2.91]}, "next_atom_beyond_those_A": 3.53, "Voronoi_volume_A3": 14.6, "from_the_nearest_Cu_site_A": 0.06, "Bader_charge_e": 0.36}, "Cu_atom_farthest_off_a_site": {"height_A": 0.0, "neighbours_A": {"Cu": [2.3, 2.31, 2.31, 2.34, 2.35, 2.35, 2.35, 2.52, 2.52, 2.77, 2.78]}, "next_atom_beyond_those_A": 3.76, "Voronoi_volume_A3": 10.3, "from_the_nearest_Cu_site_A": 1.95}, "Zn_to_that_A": 3.76, "host_atoms_well_off_their_sites": 1, "over_the_lowest_form_eV": {"r²SCAN": 0.0}}, {"form": "B", "Zn": {"height_A": 0.01, "neighbours_A": {"Cu": [2.54, 2.57, 2.61, 2.61, 2.63, 2.64, 2.78, 2.79, 2.8, 2.81, 2.87, 2.88, 3.0, 3.03]}, "next_atom_beyond_those_A": 3.53, "Voronoi_volume_A3": 14.0, "from_the_nearest_Cu_site_A": 0.1, "Bader_charge_e": 0.33}, "Cu_atom_farthest_off_a_site": {"height_A": 0.03, "neighbours_A": {"Cu": [2.3, 2.31, 2.31, 2.34, 2.34, 2.35, 2.35, 2.51, 2.53, 2.74, 2.82]}, "next_atom_beyond_those_A": 3.74, "Voronoi_volume_A3": 10.2, "from_the_nearest_Cu_site_A": 1.96}, "Zn_to_that_A": 4.17, "host_atoms_well_off_their_sites": 1, "over_the_lowest_form_eV": {"r²SCAN": 0.02}}, {"form": "C", "Zn": {"height_A": 0.04, "neighbours_A": {"Cu": [2.32, 2.45, 2.45, 2.58, 2.61, 2.77, 2.77, 2.82, 2.82, 2.94, 2.96, 2.96, 3.0, 3.0, 3.0]}, "next_atom_beyond_those_A": 3.64, "Voronoi_volume_A3": 13.5, "from_the_nearest_Cu_site_A": 0.35, "Bader_charge_e": 0.34}, "Cu_atom_farthest_off_a_site": {"height_A": 0.01, "neighbours_A": {"Cu": [2.3, 2.3, 2.35, 2.35, 2.35, 2.35, 2.52, 2.52, 2.77, 2.8], "Zn": [2.32]}, "next_atom_beyond_those_A": 3.72, "Voronoi_volume_A3": 10.3, "from_the_nearest_Cu_site_A": 1.97}, "Zn_to_that_A": 2.32, "host_atoms_well_off_their_sites": 1, "over_the_lowest_form_eV": {"r²SCAN": 0.06}}, {"form": "D", "Zn": {"height_A": 1.14, "neighbours_A": {"Cu": [2.35, 2.37, 2.37, 2.42, 2.45, 2.53, 2.57, 2.57, 2.6]}, "next_atom_beyond_those_A": 2.94, "Voronoi_volume_A3": 12.1, "from_the_nearest_Cu_site_A": 0.28, "Bader_charge_e": 0.21}, "Cu_atom_farthest_off_a_site": {"height_A": 0.05, "neighbours_A": {"Cu": [2.3, 2.31, 2.32, 2.34, 2.35, 2.35, 2.51, 2.53, 2.71, 2.87], "Zn": [2.37]}, "next_atom_beyond_those_A": 3.74, "Voronoi_volume_A3": 10.3, "from_the_nearest_Cu_site_A": 1.96}, "Zn_to_that_A": 2.37, "host_atoms_well_off_their_sites": 1, "over_the_lowest_form_eV": {"r²SCAN": 0.13}}, {"form": "E", "Zn": {"height_A": 0.02, "neighbours_A": {"Cu": [2.32, 2.33, 2.33, 2.36, 2.36, 2.36, 2.36, 2.54, 2.55, 2.76, 2.8]}, "next_atom_beyond_those_A": 3.76, "Voronoi_volume_A3": 10.5, "from_the_nearest_Cu_site_A": 1.94, "Bader_charge_e": 0.13}, "over_the_lowest_form_eV": {"r²SCAN": 0.25}}, {"form": "F", "Zn": {"height_A": 1.69, "neighbours_A": {"Cu": [2.34, 2.38, 2.4, 2.46, 2.48, 2.53, 2.58, 2.59, 2.65, 2.82]}, "next_atom_beyond_those_A": 3.09, "Voronoi_volume_A3": 12.3, "from_the_nearest_Cu_site_A": 1.37, "Bader_charge_e": 0.21}, "Cu_atom_farthest_off_a_site": {"height_A": 1.63, "neighbours_A": {"Cu": [2.34, 2.39, 2.39, 2.42, 2.43, 2.46, 2.58, 2.7, 2.73, 2.98], "Zn": [2.59]}, "next_atom_beyond_those_A": 3.4, "Voronoi_volume_A3": 12.0, "from_the_nearest_Cu_site_A": 1.4}, "Zn_to_that_A": 2.59, "host_atoms_well_off_their_sites": 3, "over_the_lowest_form_eV": {"r²SCAN": 0.56}}], "lowest_form_over_the_lowest_state_of_Zn_here_eV": {"r²SCAN": 0.3, "PBEsol": 0.3, "RPBE": 0.27}, "main_hops": [{"hop": 1, "between_forms": ["E", "D"], "atoms_that_move_A": [["Cu", 1.99], ["Zn", 1.95]], "Zn_at_the_top": {"height_A": 0.46, "neighbours_A": {"Cu": [2.32, 2.34, 2.35, 2.42, 2.43, 2.49, 2.53, 2.58, 2.67, 2.9, 2.94]}, "next_atom_beyond_those_A": 3.29, "Voronoi_volume_A3": 11.7, "Bader_charge_e": 0.2}, "top_over_its_two_ends_eV": {"r²SCAN": [0.19, 0.31]}, "top_over_the_lowest_form_eV": {"r²SCAN": 0.44}}, {"hop": 2, "between_forms": ["D", "D"], "atoms_that_move_A": [["Cu", 2.12], ["Cu", 2.12]], "Cu_at_the_top": {"height_A": 0.55, "neighbours_A": {"Cu": [2.31, 2.36, 2.38, 2.46, 2.51, 2.52, 2.65, 2.76, 2.8], "Zn": [2.32]}, "next_atom_beyond_those_A": 3.03, "Voronoi_volume_A3": 11.8, "Bader_charge_e": -0.06}, "top_over_its_two_ends_eV": {"r²SCAN": [0.37, 0.37]}, "top_over_the_lowest_form_eV": {"r²SCAN": 0.5}}, {"hop": 3, "between_forms": ["E", "one that isn't listed"], "atoms_that_move_A": [["Cu", 1.4], ["Cu", 1.33], ["Cu", 1.23], ["Zn", 0.98]], "Zn_at_the_top": {"height_A": 0.69, "neighbours_A": {"Cu": [2.37, 2.39, 2.43, 2.43, 2.49, 2.51, 2.56, 2.56, 2.6, 2.71, 3.01, 3.05]}, "next_atom_beyond_those_A": 3.5, "Voronoi_volume_A3": 12.0, "Bader_charge_e": 0.24}, "top_over_the_lowest_form_eV": {"r²SCAN": 0.71}}, {"hop": 4, "between_forms": ["B", "B"], "atoms_that_move_A": [["Cu", 2.5], ["Cu", 2.0], ["Cu", 1.91]], "Cu_at_the_top": {"height_A": 1.06, "neighbours_A": {"Cu": [2.33, 2.33, 2.34, 2.37, 2.38, 2.4, 2.49, 2.73]}, "next_atom_beyond_those_A": 2.93, "Voronoi_volume_A3": 12.2, "Bader_charge_e": -0.02}, "top_over_its_two_ends_eV": {"r²SCAN": [0.7, 0.7]}, "top_over_the_lowest_form_eV": {"r²SCAN": 0.72}}, {"hop": 5, "between_forms": ["E", "A"], "atoms_that_move_A": [["Cu", 2.56], ["Cu", 2.0], ["Zn", 1.88]], "Zn_at_the_top": {"height_A": 0.1, "neighbours_A": {"Cu": [2.35, 2.35, 2.38, 2.41, 2.41, 2.58, 2.6, 2.65, 2.77]}, "next_atom_beyond_those_A": 3.16, "Voronoi_volume_A3": 12.8, "Bader_charge_e": 0.27}, "top_over_its_two_ends_eV": {"r²SCAN": [0.51, 0.76]}, "top_over_the_lowest_form_eV": {"r²SCAN": 0.76}}, {"hop": 6, "between_forms": ["C", "F"], "atoms_that_move_A": [["Zn", 1.94], ["Cu", 1.87], ["Cu", 1.45], ["Cu", 1.26], ["Cu", 1.16]], "Zn_at_the_top": {"height_A": 1.1, "neighbours_A": {"Cu": [2.34, 2.34, 2.38, 2.39, 2.4, 2.41, 2.52, 2.7]}, "next_atom_beyond_those_A": 2.96, "Voronoi_volume_A3": 12.5, "Bader_charge_e": 0.22}, "top_over_its_two_ends_eV": {"r²SCAN": [0.72, 0.22]}, "top_over_the_lowest_form_eV": {"r²SCAN": 0.78}}], "lowest_route_along_[001]": {"hops_in_a_repeat": 3, "repeat_A": {"[001]": 3.58, "[1-30]": 0.0}, "highest_hop": 2, "migration_barrier_eV": {"r²SCAN": 0.5, "PBEsol": 0.5, "RPBE": 0.45}}, "lowest_route_along_[1-30]": {"hops_in_a_repeat": 9, "repeat_A": {"[001]": 0.0, "[1-30]": 5.65}, "highest_hop": 6, "migration_barrier_eV": {"r²SCAN": 0.78, "PBEsol": 0.83, "RPBE": 0.69}}}], "result": {"in the perfect crystal": {"carried_in_r²SCAN_by": "Zn in place of Cu, with one Cu vacancy", "activation_energy_eV": {"r²SCAN": 1.91, "PBEsol": 2.01, "RPBE": 1.64}}, "along [001]": {"carried_in_r²SCAN_by": "Zn as an interstitial, or on a site beside an interstitial Cu atom", "activation_energy_eV": {"r²SCAN": 0.81, "PBEsol": 0.81, "RPBE": 0.72}}, "along [1-30]": {"carried_in_r²SCAN_by": "Zn as an interstitial, or on a site beside an interstitial Cu atom", "activation_energy_eV": {"r²SCAN": 1.08, "PBEsol": 1.13, "RPBE": 0.96}}, "segregation_energy_eV_negative_if_bound": {"r²SCAN": -0.18, "PBEsol": -0.19, "RPBE": -0.17}, "easiest_top_over_the_lowest_state_in_the_perfect_crystal_eV": {"r²SCAN": 0.63, "PBEsol": 0.61, "RPBE": 0.55}, "easiest_direction_less_the_perfect_crystal_eV": {"r²SCAN": -1.1, "PBEsol": -1.2, "RPBE": -0.92}, "agreement": "The methods agree on the sign. In r²SCAN, PBEsol and RPBE the activation energy is lower along the boundary. They span 0.28 eV, or 23% of the largest.", "with_the_segregation_energy_counted": {"about": "That difference plus the segregation energy is the change in the activation energy of the flux of Zn, while it's dilute and in equilibrium with the perfect crystal. A strongly bound one soon fills its sites, and then gains less.", "easiest_direction_less_the_perfect_crystal_eV": {"r²SCAN": -1.28, "PBEsol": -1.4, "RPBE": -1.09}, "agreement": "The methods agree on the sign. In r²SCAN, PBEsol and RPBE that flux has a lower activation energy along the boundary. They span 0.31 eV, or 22% of the largest."}, "log10_rates": {"about": "The common logarithm of (kT/h) exp(−E/kT), per second, with that activation energy as E. The prefactor is assumed, and entropies and correlation are left out, so it may be off by a few powers of ten.", "at_100_C": {"easiest direction": {"r²SCAN": 2.0, "PBEsol": 2.0, "RPBE": 3.2, "spread": 1.2}, "perfect crystal": {"r²SCAN": -12.9, "PBEsol": -14.3, "RPBE": -9.3, "spread": 5.0}}, "at_400_C": {"easiest direction": {"r²SCAN": 7.1, "PBEsol": 7.1, "RPBE": 7.8, "spread": 0.7}, "perfect crystal": {"r²SCAN": -1.2, "PBEsol": -1.9, "RPBE": 0.9, "spread": 2.8}}}}, "structures": {"of": "Zn as an interstitial, or on a site beside an interstitial Cu atom, at the boundary, relaxed in r²SCAN", "cell_A": [[7.1513, 5.6536, 0.0], [-7.1513, 5.6536, 0.0], [0.0, 0.0, 23.2678]], "boundary_at_z_A": 11.63, "symbols": "Cu Cu Cu Cu Cu Cu Cu Cu Cu Cu Cu Cu Cu Cu Cu Cu Cu Cu Cu Cu Cu Cu Cu Cu Cu Cu Cu Cu Cu Cu Cu Cu Cu Cu Cu Cu Cu Cu Cu Cu Cu Cu Cu Cu Cu Cu Cu Cu Cu Cu Cu Cu Cu Cu Cu Cu Cu Cu Cu Cu Cu Cu Cu Cu Cu Cu Cu Cu Cu Cu Cu Cu Cu Cu Cu Cu Cu Cu Cu Cu Cu Cu Cu Cu Cu Cu Cu Cu Cu Cu Cu Cu Cu Cu Cu Cu Cu Cu Cu Cu Cu Cu Cu Cu Cu Cu Cu Cu Cu Cu Cu Cu Cu Cu Cu Cu Cu Cu Cu Cu Cu Cu Cu Cu Cu Cu Cu Cu Cu Cu Cu Cu Cu Cu Cu Cu Cu Cu Cu Cu Cu Cu Cu Cu Cu Cu Cu Cu Cu Cu Cu Cu Cu Cu Cu Cu Cu Cu Cu Cu Zn", "lowest_form_A": [[-0.89, 10.37, 0.0], [-2.68, 6.55, 0.0], [-2.68, 8.78, 1.15], [-0.89, 7.06, 1.56], [-0.89, 7.06, 21.7], [-2.68, 8.78, 22.12], [2.68, 4.71, 0.0], [0.89, 0.9, 0.0], [0.89, 3.13, 1.15], [2.68, 1.4, 1.56], [2.68, 1.4, 21.7], [0.89, 3.13, 22.12], [2.68, 10.37, 0.0], [0.89, 6.55, 0.0], [0.89, 8.78, 1.15], [2.68, 7.06, 1.56], [2.68, 7.06, 21.7], [0.89, 8.78, 22.12], [6.26, 10.37, 0.0], [4.47, 6.55, 0.0], [4.47, 8.78, 1.15], [6.26, 7.06, 1.56], [6.26, 7.06, 21.7], [4.47, 8.78, 22.12], [-2.68, 11.01, 2.1], [-0.89, 9.35, 2.7], [-2.68, 7.6, 3.28], [-0.9, 5.93, 3.82], [-2.68, 9.89, 4.38], [-0.9, 8.19, 4.96], [-2.68, 6.49, 5.53], [-0.88, 10.45, 6.06], [-2.68, 8.75, 6.66], [-0.92, 7.06, 7.24], [-2.68, 11.04, 7.7], [-0.88, 9.34, 8.3], [-2.68, 7.62, 9.02], [-0.89, 5.91, 9.52], [-2.68, 10.03, 9.87], [-0.69, 8.12, 10.45], [-0.93, 10.37, 11.63], [-0.69, 8.12, 12.81], [-2.68, 10.04, 13.39], [-0.89, 5.91, 13.74], [-2.68, 7.62, 14.25], [-0.88, 9.34, 14.96], [-2.68, 11.04, 15.56], [-0.92, 7.05, 16.03], [-2.68, 8.75, 16.61], [-0.89, 10.45, 17.21], [-2.68, 6.49, 17.74], [-0.9, 8.19, 18.3], [-2.68, 9.89, 18.89], [-0.9, 5.93, 19.45], [-2.68, 7.6, 19.98], [-0.9, 9.35, 20.57], [-2.68, 11.01, 21.17], [0.89, 5.36, 2.09], [2.68, 3.7, 2.7], [0.9, 1.95, 3.28], [2.69, 0.28, 3.82], [0.89, 4.24, 4.37], [2.69, 2.53, 4.96], [0.91, 0.84, 5.52], [2.68, 4.8, 6.06], [0.89, 3.1, 6.62], [2.72, 1.4, 7.24], [0.88, 5.35, 7.76], [2.67, 3.68, 8.3], [0.87, 1.94, 8.82], [2.69, 0.26, 9.52], [0.9, 4.26, 10.02], [2.49, 2.47, 10.45], [0.84, 0.84, 11.63], [2.73, 4.71, 11.63], [2.49, 2.47, 12.81], [0.9, 4.26, 13.25], [2.69, 0.26, 13.74], [0.88, 1.94, 14.45], [2.67, 3.68, 14.96], [0.88, 5.35, 15.51], [2.71, 1.4, 16.03], [0.89, 3.1, 16.65], [2.68, 4.8, 17.21], [0.91, 0.84, 17.74], [2.69, 2.53, 18.31], [0.89, 4.24, 18.9], [2.69, 0.28, 19.45], [0.9, 1.95, 19.98], [2.68, 3.69, 20.57], [0.89, 5.36, 21.18], [0.9, 11.01, 2.09], [2.68, 9.35, 2.69], [0.89, 7.61, 3.28], [2.68, 5.93, 3.81], [0.9, 9.89, 4.37], [2.68, 8.19, 4.94], [0.88, 6.49, 5.52], [2.7, 10.46, 6.08], [0.9, 8.76, 6.62], [2.7, 7.05, 7.19], [0.92, 11.01, 7.76], [2.7, 9.33, 8.32], [0.92, 7.59, 8.82], [2.64, 5.94, 9.49], [0.89, 9.92, 10.02], [2.62, 8.14, 10.47], [0.95, 6.5, 11.64], [2.62, 10.33, 11.63], [2.62, 8.15, 12.8], [0.9, 9.92, 13.25], [2.64, 5.94, 13.78], [0.92, 7.59, 14.45], [2.7, 9.33, 14.94], [0.92, 11.01, 15.51], [2.7, 7.05, 16.08], [0.9, 8.76, 16.65], [2.7, 10.45, 17.19], [0.88, 6.49, 17.74], [2.68, 8.19, 18.32], [0.9, 9.89, 18.9], [2.68, 5.93, 19.45], [0.89, 7.61, 19.98], [2.68, 9.35, 20.58], [0.9, 11.01, 21.18], [4.47, 11.01, 2.09], [6.26, 9.35, 2.69], [4.47, 7.61, 3.27], [6.27, 5.93, 3.81], [4.47, 9.89, 4.37], [6.26, 8.19, 4.94], [4.47, 6.5, 5.48], [6.24, 10.45, 6.08], [4.47, 8.75, 6.64], [6.25, 7.05, 7.19], [4.47, 11.02, 7.82], [6.25, 9.32, 8.32], [4.47, 7.58, 8.92], [6.3, 5.94, 9.48], [4.47, 9.83, 10.08], [6.33, 8.14, 10.47], [-2.68, 6.24, 11.62], [6.32, 10.32, 11.63], [6.33, 8.15, 12.8], [4.47, 9.83, 13.18], [6.31, 5.94, 13.78], [4.47, 7.58, 14.34], [6.25, 9.33, 14.95], [4.47, 11.02, 15.45], [6.25, 7.05, 16.08], [4.47, 8.75, 16.63], [6.25, 10.45, 17.19], [4.47, 6.5, 17.78], [6.26, 8.19, 18.32], [4.47, 9.89, 18.9], [6.26, 5.93, 19.45], [4.47, 7.61, 20.0], [6.26, 9.35, 20.58], [4.47, 11.01, 21.18], [-2.68, 8.54, 11.64], [4.47, 6.65, 11.63]], "top_of_the_easiest_route_A": [[-0.89, 10.37, 0.0], [-2.68, 6.55, 0.0], [-2.68, 8.78, 1.15], [-0.89, 7.06, 1.56], [-0.89, 7.06, 21.7], [-2.68, 8.78, 22.12], [2.68, 4.71, 0.0], [0.89, 0.9, 0.0], [0.89, 3.13, 1.15], [2.68, 1.4, 1.56], [2.68, 1.4, 21.7], [0.89, 3.13, 22.12], [2.68, 10.37, 0.0], [0.89, 6.55, 0.0], [0.89, 8.78, 1.15], [2.68, 7.06, 1.56], [2.68, 7.06, 21.7], [0.89, 8.78, 22.12], [6.26, 10.37, 0.0], [4.47, 6.55, 0.0], [4.47, 8.78, 1.15], [6.26, 7.06, 1.56], [6.26, 7.06, 21.7], [4.47, 8.78, 22.12], [-2.69, 11.0, 2.08], [-0.89, 9.32, 2.69], [-2.68, 7.57, 3.28], [-0.89, 5.88, 3.82], [-2.68, 9.84, 4.36], [-0.89, 8.13, 4.94], [-2.68, 6.41, 5.51], [-0.89, 10.38, 6.03], [-2.68, 8.67, 6.6], [-0.89, 6.95, 7.19], [-2.67, 10.92, 7.75], [-0.89, 9.25, 8.23], [-0.89, 5.71, 9.4], [-2.6, 9.79, 10.01], [0.36, 8.35, 12.18], [-2.75, 6.24, 11.3], [-0.89, 10.48, 11.71], [-2.16, 8.35, 12.17], [-2.74, 10.24, 13.37], [-0.89, 6.26, 13.49], [-2.68, 7.78, 14.43], [-0.89, 9.44, 14.86], [-2.7, 11.14, 15.56], [-0.89, 7.17, 16.02], [-2.68, 8.86, 16.64], [-0.89, 10.53, 17.19], [-2.67, 6.56, 17.73], [-0.89, 8.26, 18.31], [-2.68, 9.95, 18.89], [-0.89, 5.97, 19.44], [-2.68, 7.64, 19.98], [-0.89, 9.38, 20.57], [-2.68, 11.02, 21.17], [0.89, 5.34, 2.09], [2.68, 3.67, 2.69], [0.89, 1.92, 3.27], [2.68, 0.23, 3.81], [0.89, 4.18, 4.37], [2.68, 2.47, 4.94], [0.89, 0.76, 5.5], [2.69, 4.72, 6.06], [0.9, 3.0, 6.63], [2.67, 1.3, 7.18], [0.92, 5.22, 7.76], [2.71, 3.56, 8.31], [0.93, 1.84, 8.92], [2.65, 0.16, 9.47], [0.96, 4.06, 10.05], [2.79, 2.39, 10.51], [0.92, 0.98, 11.62], [2.8, 4.68, 11.61], [2.64, 2.62, 12.83], [0.87, 4.33, 13.17], [2.82, 0.41, 13.71], [0.9, 2.02, 14.36], [2.64, 3.82, 14.96], [0.84, 5.48, 15.43], [2.7, 1.5, 16.04], [0.89, 3.19, 16.61], [2.65, 4.89, 17.2], [0.9, 0.92, 17.77], [2.68, 2.6, 18.3], [0.89, 4.29, 18.89], [2.69, 0.32, 19.45], [0.9, 1.99, 19.99], [2.68, 3.72, 20.57], [0.89, 5.37, 21.17], [0.9, 11.0, 2.08], [2.69, 9.32, 2.69], [0.89, 7.57, 3.28], [2.68, 5.89, 3.81], [0.9, 9.84, 4.36], [2.69, 8.13, 4.94], [0.9, 6.41, 5.51], [2.68, 10.37, 6.06], [0.9, 8.67, 6.6], [2.71, 6.95, 7.18], [0.89, 10.92, 7.75], [2.66, 9.22, 8.31], [0.94, 7.46, 8.81], [2.72, 5.81, 9.47], [0.83, 9.79, 10.01], [2.58, 8.05, 10.51], [0.97, 6.24, 11.3], [2.57, 10.33, 11.61], [2.73, 8.27, 12.83], [0.96, 10.24, 13.37], [2.55, 6.06, 13.71], [0.9, 7.78, 14.43], [2.73, 9.47, 14.96], [0.92, 11.14, 15.56], [2.67, 7.15, 16.04], [0.9, 8.86, 16.64], [2.72, 10.54, 17.2], [0.88, 6.56, 17.73], [2.68, 8.26, 18.3], [0.9, 9.95, 18.89], [2.67, 5.97, 19.45], [0.89, 7.64, 19.98], [2.68, 9.38, 20.58], [0.9, 11.02, 21.17], [4.47, 11.0, 2.09], [6.26, 9.32, 2.7], [4.47, 7.57, 3.27], [6.26, 5.89, 3.79], [4.47, 9.84, 4.37], [6.26, 8.13, 4.95], [4.48, 6.42, 5.5], [6.26, 10.37, 6.08], [4.47, 8.65, 6.63], [6.26, 6.96, 7.21], [4.45, 10.88, 7.76], [6.26, 9.18, 8.3], [4.44, 7.49, 8.92], [6.26, 5.86, 9.49], [4.42, 9.71, 10.05], [6.26, 8.06, 10.47], [4.45, 6.63, 11.62], [6.26, 10.3, 11.56], [6.26, 8.2, 12.77], [4.51, 9.99, 13.17], [6.26, 6.06, 13.82], [4.47, 7.68, 14.36], [6.26, 9.44, 14.89], [4.54, 11.14, 15.43], [6.26, 7.16, 16.07], [4.49, 8.85, 16.61], [6.26, 10.53, 17.17], [4.47, 6.57, 17.77], [6.26, 8.26, 18.32], [4.48, 9.94, 18.89], [6.26, 5.97, 19.45], [4.47, 7.64, 19.99], [6.26, 9.38, 20.58], [4.47, 11.02, 21.17], [-2.72, 7.46, 8.81], [-0.89, 7.93, 10.28]]}, "notes_on_the_results": {"doubts": ["For Zn as an interstitial, or on a site beside an interstitial Cu atom, at the boundary: its highest hop along [1-30] moves 5 atoms at once, by 7.7 Å in all, in a cell only 9.1 Å wide, so its barrier may depend on that width."]}, "run_times": ["search for forms and paths on the learned potential PET-MAD, 19 runs (107 to 161 atoms): 2 to 2,328 s each on 8 vCPUs (AMD EPYC, Intel Xeon).", "search for forms and paths on the learned potential PET-MAD, 2 runs (159 to 161 atoms): 2,475 to 3,885 s each on 16 vCPUs (AMD EPYC).", "r²SCAN relaxations of forms, paths and saddles in the DFT code, 21 runs (160 to 161 atoms): 143 to 1,201 s each on 16 vCPUs (AMD EPYC, Intel Xeon).", "r²SCAN single point, with a search for lower electronic states, in the DFT code, 39 runs (107 to 161 atoms): 29 to 70 s each on one H200.", "PBEsol stresses of the perfect crystal, for its lattice, in the DFT code (1 atoms): 4 s on 16 vCPUs (AMD EPYC).", "PBEsol single point, with a search for lower electronic states, in the DFT code, 12 runs (159 to 161 atoms): 25 to 36 s each on one H200.", "RPBE stresses of the perfect crystal, for its lattice, in the DFT code (1 atoms): 5 s on 16 vCPUs (AMD EPYC).", "RPBE single point, with a search for lower electronic states, in the DFT code, 12 runs (159 to 161 atoms): 24 to 33 s each on one H200.", "r²SCAN relaxations of forms, paths and saddles in the DFT code, 57 runs (107 to 159 atoms): 127 to 1,205 s each on 8 vCPUs (AMD EPYC, Intel Xeon).", "r²SCAN single point, with a search for lower electronic states, in the DFT code, 2 runs (108 to 160 atoms): 371 to 796 s each on 16 vCPUs (AMD EPYC).", "PBEsol single point, with a search for lower electronic states, in the DFT code (160 atoms): 453 s on 16 vCPUs (AMD EPYC).", "RPBE single point, with a search for lower electronic states, in the DFT code (160 atoms): 482 s on 16 vCPUs (AMD EPYC).", "PBEsol single point, with a search for lower electronic states, in the DFT code, 5 runs (107 to 108 atoms): 311 to 593 s each on 8 vCPUs (AMD EPYC, Intel Xeon).", "RPBE single point, with a search for lower electronic states, in the DFT code, 5 runs (107 to 108 atoms): 339 to 633 s each on 8 vCPUs (AMD EPYC, Intel Xeon)."]}